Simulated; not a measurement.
{"reaction": "VOCl3 + BCl3 → V(BCl2O)Cl4", "what": "Addition in the gas: the B–Cl bond of BCl3 adds across V=O, with Cl going to V.", "about": "One reaction of two uncharged molecules in the gas. The first is a precursor for atomic layer or chemical vapour deposition, a fragment of one or the product of its earlier exchanges, and the other a co-reactant, etchant, by-product or radical that it may meet. Such reactions run where doses overlap, and are only analogues of those on a surface. The reaction was listed by rule, so the same pair may react faster in another way, and its molecules may never have been made. Each is taken as a monomer, though some, such as BH3 and many of Al's, dimerise. Formulas show which atoms are joined, and no multiple bonds.", "method": {"program": "PySCF 2.15.1, in Gaussian basis sets with density fitting. Elements beyond Kr have scalar-relativistic core potentials, and lighter ones no relativity.", "search": "The learned potential OrbMol-v2 searched each molecule's shapes, conformers and spins. It sought the path from random guesses with the bonds half made, and by drawing the free molecules together, and followed each saddle down on both sides. Isomers of one complex are taken to interconvert freely.", "structures": "The lowest few forms of each molecule and the lowest path's saddles were relaxed in ωB97X-D3(BJ), in def2-TZVP with def2-SVP on C and H. So were that path's intermediates, and the reactants' complex and the deepest one where the potential binds them by over 34 kJ/mol, in one whole spin. That functional also gave the harmonic vibrations (by finite differences), the dipoles, the Mayer bond orders and the Hirshfeld charges, whose free atoms are spherical, spin-restricted Hartree–Fock ones.", "energies": "Single points on those structures in def2-TZVPD, with no counterpoise correction. ωB97M-V is the main method, and each molecule has the spin that is lowest in it. Open shells are unrestricted, and so is a singlet saddle, pair's complex or molecule with a partly filled d shell, where ωB97X-D3(BJ) finds that lower. Those states were tested for stability only in that functional, from which the others start. The d⁰ molecules of Cr, Ru and Os were tested too, unless a doubt says otherwise, but are taken as open shells only where all four functionals prefer that by 8 kJ/mol or more, since exact exchange favours it. Other singlet molecules are restricted and untested. r²SCAN has no exact exchange, and usually puts barriers too low. Spin–orbit coupling is left out, but for the levels of free O, OH and halogen atoms, which are from separate first-order PBE0 runs in our DFT code.", "CCSD(T)": "On restricted Hartree–Fock orbitals with a frozen core, in def2-TZVPP, plus MP2's change on going to def2-QZVPP. It isn't extrapolated to a complete basis. Transition metals' outer s and p shells, and the d shells of Ga to Br and In to I, are correlated in these valence bases with no counterpoise correction, which overbinds their saddles and complexes (by up to 26 kJ/mol, or 39%, in a few tests in MP2).", "thermal_terms": "Ideal gases at 1 bar, of rigid rotors with unscaled harmonic vibrations, each in one conformer. The entropy of modes under about 100 cm⁻¹ is damped by Grimme's formula. All the methods share these terms.", "rates": "Transition-state theory from the free reactants over each saddle, with Eckart's tunnelling. That is in series with their meeting, as hard spheres 5 Å across, and with the products' parting, by detailed balance with such a meeting (or for a single product, with its falling apart at kT/h). They're forward rates, in the limit of high pressure, with any complex in a steady state. An error of 10 kJ/mol changes one eightfold at 300 °C. The shared entropies' error can be tenfold too, and isn't in the spread."}, "known_errors": ["Against measurements on small molecules, ωB97M-V missed three of our five marks. Its reaction enthalpies are off by 7 kJ/mol on average (8%) in 27 cases with no transition metal, which passed, and by 20 (24%) in 14 with one, which missed. Its 16 rates of abstraction are off threefold on average, which passed. Its 12 other rates are off twentyfold, and their changes between like cases by 106%, which missed. The worst are its only two of transition metals: Ti(NMe2)4 with NH3 is ten million times too slow, for no known reason, and Fe(CO)4 with H2, which changes spin, 20,000 times too fast. Its 20 activation energies are off by 7 kJ/mol (42%), which missed. In that order CCSD(T), which lacks that Ti case, is off by 6%, 16%, elevenfold, eightfold and 21%. Four more cases have no calculated rate. Nearly all the rates are of silanes and germanes, and none is of Mo, W, Ru, Rh or Ir, nor of an exchange between centres, a silylation, an addition to an oxo or a transfer of O.", "In 47 random cases with a rate, most of them small, a separate search from other random starts gave one over ten times higher in 1 (2%), by 300,000 times, and over ten times lower in 2.", "DFT refines only the potential's lowest saddle for a stage, unless that fails. "], "molecules": {"VOCl3": {"spin": "singlet", "charges_e": ["V +0.45"], "dipole_D": 0.34, "symmetry_number": 3}, "BCl3": {"spin": "singlet", "reacting_bonds": ["B–Cl 1.74 Å, order 1.33"], "charges_e": ["B +0.16"], "dipole_D": 0.0, "symmetry_number": 6}, "V(BCl2O)Cl4": {"spin": "singlet", "reacting_bonds": ["V–Cl 2.16 Å, order 1.14", "B–O 1.35 Å, order 1.23"], "charges_e": ["V +0.41", "B +0.22"], "dipole_D": 0.88, "symmetry_number": 1}}, "the_parted_bond_in_the_product": "B–Cl 3.44 Å, order 0.00", "reaction_enthalpy_at_298_K_kJ_mol": {"ωB97M-V": 53.9, "PW6B95-D3(BJ)": 28.3, "PBE0-D3(BJ)": 32.1, "r²SCAN-D4": 15.7, "CCSD(T)": 53.4, "range": "38.2 kJ/mol, 104% of their mean size", "signs": "agree"}, "of_which_zero_point_kJ_mol": 3.8, "reaction_entropy_at_298_K_J_mol_K": -157.4, "ωB97M-V_reaction_free_energy_at_1_bar_kJ_mol": {"100 °C": 113.8, "200 °C": 131.2, "300 °C": 148.6, "400 °C": 166.0}, "paths": [{"whole_spin": "singlet", "tries": 216, "path": "The lowest found. A lower one may exist.", "stages": [{"saddle_between": "the reactants' complex and an intermediate with both the old and the new bonds, by descents in DFT", "imaginary_mode_cm-1": "23i", "enthalpy_over_the_free_reactants_at_298_K_kJ_mol": {"ωB97M-V": 67.1, "PW6B95-D3(BJ)": 45.9, "PBE0-D3(BJ)": 45.0, "r²SCAN-D4": 33.5, "CCSD(T)": 60.8, "range": "33.6 kJ/mol, 67% of their mean size", "signs": "agree"}, "of_which_zero_point_kJ_mol": 3.7, "entropy_at_298_K_J_mol_K": -182.1, "parting": ["B–Cl 2.01 Å, order 0.68"], "forming": ["V–Cl 2.39 Å, order 0.74", "B–O 1.47 Å, order 0.85"], "charge_on_the_first_reactants_atoms_e": 0.08, "structure_Å": "V 0.00 0.00 0.00; Cl -0.23 -2.07 -0.03; Cl -0.66 0.74 -1.87; Cl 2.10 0.21 -0.50; O -1.33 0.49 0.90; Cl -1.79 -0.17 3.49; B -1.13 0.96 2.28; Cl -1.47 2.70 2.49; Cl 0.86 0.69 2.12"}, {"saddle_between": "an intermediate with both the old and the new bonds and the product, by descents in DFT", "imaginary_mode_cm-1": "206i", "enthalpy_over_the_free_reactants_at_298_K_kJ_mol": {"ωB97M-V": 66.1, "PW6B95-D3(BJ)": 43.6, "PBE0-D3(BJ)": 44.4, "r²SCAN-D4": 29.7, "CCSD(T)": 60.0, "range": "36.4 kJ/mol, 75% of their mean size", "signs": "agree"}, "of_which_zero_point_kJ_mol": 2.6, "entropy_at_298_K_J_mol_K": -176.8, "parting": ["B–Cl 2.28 Å, order 0.40"], "forming": ["V–Cl 2.31 Å, order 0.89", "B–O 1.42 Å, order 0.97"], "charge_on_the_first_reactants_atoms_e": 0.03, "structure_Å": "V 0.00 0.00 0.00; Cl -0.09 -2.04 -0.52; Cl 2.00 0.62 0.20; Cl -0.32 -0.31 2.13; O -0.27 0.64 -1.56; Cl -1.85 1.35 0.30; B -1.32 1.54 -1.91; Cl -0.86 3.22 -2.15; Cl -2.68 0.87 -2.79"}], "lowest_complexes_found": [{"what": "an intermediate with both the old and the new bonds", "enthalpy_over_the_free_reactants_at_298_K_kJ_mol": {"ωB97M-V": 69.5, "PW6B95-D3(BJ)": 48.3, "PBE0-D3(BJ)": 47.3, "r²SCAN-D4": 35.6, "range": "33.9 kJ/mol, 68% of their mean size", "signs": "agree"}, "entropy_at_298_K_J_mol_K": -163.0, "parting": ["B–Cl 2.02 Å, order 0.67"], "forming": ["V–Cl 2.38 Å, order 0.76", "B–O 1.47 Å, order 0.86"], "charge_on_the_first_reactants_atoms_e": 0.08}]}], "rates": {"°C": [100, 200, 300, 400], "log10_rate_constant_cm3_per_molecule_and_s": {"ωB97M-V": [-25.5, -23.4, -22.0, -20.9], "PW6B95-D3(BJ)": [-22.5, -21.0, -20.0, -19.3], "PBE0-D3(BJ)": [-22.4, -21.0, -20.0, -19.2], "r²SCAN-D4": [-20.7, -19.6, -18.8, -18.3], "CCSD(T)": [-24.6, -22.7, -21.4, -20.5], "range": [4.8, 3.8, 3.2, 2.6]}, "ωB97M-V_log10_chance_per_collision": [-15.9, -13.9, -12.5, -11.5], "ωB97M-V_limited_at_300_°C_by": "a saddle", "ωB97M-V_tunnelling_factor_at_the_highest_saddle": [1.0, 1.0, 1.0, 1.0]}, "doubts": ["A single product has to lose its energy in collisions, so at a reactor's low pressure the rate can be far lower, or the product may fall apart in another way."], "run_times": ["search over shapes, conformers and spins, with the learned potential OrbMol-v2, 3 runs (4 to 9 atoms): 11 to 26 s each on 4 vCPUs (AMD EPYC, Intel Xeon).", "ωB97X-D3(BJ) relaxations and vibrations, and single points in four functionals, in PySCF (5 atoms): 162 s on 8 vCPUs (AMD EPYC).", "ωB97X-D3(BJ) relaxations and vibrations, and single points in four functionals, in PySCF (4 atoms): 66 s on 4 vCPUs (AMD EPYC).", "ωB97X-D3(BJ) relaxations and vibrations, and single points in four functionals, in PySCF (9 atoms): 1,729 s on 16 vCPUs (Intel Xeon).", "search for a reaction's path, with the learned potential OrbMol-v2, 2 runs (9 atoms): 164 to 492 s each on 16 vCPUs (AMD EPYC).", "ωB97X-D3(BJ) saddle search and vibrations, and single points in four functionals, in PySCF, 2 runs (9 atoms): 1,779 to 3,670 s each on 16 vCPUs (AMD EPYC, Intel Xeon).", "ωB97X-D3(BJ) relaxation of a complex, its vibrations, and single points in four functionals, in PySCF (9 atoms): 678 s on 16 vCPUs (AMD EPYC).", "CCSD(T) in a triple-zeta basis, and MP2 in that and a quadruple-zeta one, in PySCF, 3 runs (9 atoms): 2,952 to 7,797 s each on 32 vCPUs (AMD EPYC).", "CCSD(T) in a triple-zeta basis, and MP2 in that and a quadruple-zeta one, in PySCF (5 atoms): 396 s on 8 vCPUs (AMD EPYC).", "CCSD(T) in a triple-zeta basis, and MP2 in that and a quadruple-zeta one, in PySCF (4 atoms): 63 s on 4 vCPUs (AMD EPYC)."]}